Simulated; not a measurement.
{"formula": "Ac3Si2O7Cl3", "space_group": "P2_1", "property": "Bader charges", "method": {"name": "r²SCAN, with Bader's analysis of the density", "program": "our DFT code", "known_error": "In our tests on over 100 crystals, our DFT code's and VASP's mean charges of an element differed by 0.01 e in the median, and by about 0.3 e at most, in perchlorates, where our DFT code's match a calculation with all the electrons."}, "notes": ["Sites are numbered by element in the order of the structure's list, and are given only where an element's atoms differ by 0.05 e or more.", "A Bader charge is not an oxidation state: in a salt it's usually smaller, and in an alloy it also counts how the atoms share the space.", "Our own script averages the atoms' charges, and gives any maximum of the density on a bond between two like atoms of a non-metal or metalloid to those atoms.", "The values leave out spin–orbit coupling.", "The remaining notes are on the crystal's structure and ground state.", "The gap in r²SCAN is typically 20 to 30% too narrow, by our tests."], "values": {"mean_charges_e": {"Ac": 2.35, "Si": 3.31, "O": -1.62, "Cl": -0.78}, "charges_of_unlike_sites_e": {"O1": -1.62, "O2": -1.61, "O3": -1.6, "O4": -1.7, "O5": -1.6, "O6": -1.6, "O7": -1.6}, "mean_basin_volumes_Å3": {"Ac": 21.7, "Si": 2.8, "O": 15.5, "Cl": 27.5}}, "structure": {"cell": {"a": 5.5, "b": 12.43, "c": 8.129, "beta": 108.95}, "sites": [["Ac", "2a", 0.0097, 0, 0.4227], ["Ac", "2a", 0.2747, 0.027, 0.973], ["Ac", "2a", 0.4223, 0.7443, 0.3009], ["Si", "2a", 0.2237, 0.3415, 0.9334], ["Si", "2a", 0.3976, 0.4512, 0.311], ["O", "2a", 0.0739, 0.8826, 0.137], ["O", "2a", 0.1191, 0.4989, 0.3033], ["O", "2a", 0.2595, 0.2163, 0.9024], ["O", "2a", 0.3707, 0.3804, 0.1342], ["O", "2a", 0.3737, 0.4043, 0.8162], ["O", "2a", 0.403, 0.0478, 0.6991], ["O", "2a", 0.4545, 0.889, 0.5113], ["Cl", "2a", 0.0128, 0.2521, 0.495], ["Cl", "2a", 0.1699, 0.6305, 0.9348], ["Cl", "2a", 0.4552, 0.1201, 0.3406]], "relaxed_in": "r²SCAN", "starting_structure": "a guess, made by putting other elements into another crystal's structure, and relaxing or resizing it with learned potentials"}, "ground_state": {"method": "r²SCAN", "program": "our DFT code", "energy_above_hull_meV_per_atom": 0, "magnetic_order": "none"}, "run_times": {"this_property": ["Our DFT code, r²SCAN single point with Bader charges (30 atoms, 90 k-points): 24 s on 16 vCPUs (AMD EPYC)."]}}